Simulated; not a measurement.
{"material": "Pm-3m Pd₃Sn(111) on Pnma LaGaO₃(110)", "family": "metals on semiconductors and insulators", "design": {"substrate": "LaGaO3", "film": "Pd3Sn", "fit": 1}, "method": "One abrupt interface between two stoichiometric slabs in vacuum, at 0 K, with the film strained to the substrate. Indices are on the axes of each space group's standard setting. Each crystal was relaxed beforehand in r²SCAN+rVV10 in VASP. The learned potential PET-MAD ranked its faces and endings, and with D3 chose the arrangement, and but for magnetic metals and some other magnets set the film's thinning and inner displacements and each slab's far face, which DFT holds as they are. r²SCAN+rVV10 in our DFT code (PAW, 480 eV, dipole correction) relaxed up to 6 Å on each side of the interface, and the same atoms of each slab alone, for up to three pairs of endings. The values are those of the pair with the highest work of separation less the cost of its two cuts, which is the potential's less what the bare slabs gain in DFT. Band edges are those of the unstrained bulk crystals in HSE06, plus any spin–orbit shift from r²SCAN in VASP, lined up by the atoms' potentials in each slab's middle, and followed to the interface along any field there.", "check_against_measurements": {"summary": "The barriers were compared with published measurements on 249 pairs, whatever face was measured and with a pair's two barriers related by its measured gap, and were 0.45 eV off for electrons and 0.53 for holes (root mean square), with the largest misses on wide gaps. Their differences between two substrates under one metal beat predicting none, though for electrons only narrowly without the gaps of over 5 eV, but those between two metals on one substrate didn't: they were 0.44 eV off against 0.38, though 70% of those measured at 0.2 eV or more had the right sign. The works were compared with those of 62 pairs, mostly from liquid drops on ceramics or glass and then raised by 28% (the median by which the solid metals' calculated surface energies exceed their liquids' measured surface tensions), and were 0.76 J/m² too high on average, most of all on nitrides, SiC and diamond, and their differences were worse than predicting none (1.04 against 0.54 J/m²). The dipole is unchecked. Where two metals' barriers were calculated to differ by 0.65 eV or more, the measured difference was typically a third of that, so a ranking of metals is the calculation's, and may not hold in real contacts. The 25 electron barriers that were calculated at 0.6 eV or less, with 1.5 eV or more for holes, were 0.5 eV too low on average. About a fifth of the library was added after this comparison: most of its magnets, ordered alloys and semimetals, every crystal of over 24 atoms, and those with Pr, Nd or a noble gas. Eleven electron barriers with those metals, seven of them Cr's, were then 0.77 eV off, or 0.43 without Cr on BN, which was 2.2 eV too low. Three more were stopped unfinished.", "properties": {"electron barrier": {"bar": "missed, with an error in a change of substrate of 0.63 eV, against a bar of 0.40 and 1.31 for predicting no change", "least_change_taken_as_resolved": "0.65 eV"}, "hole barrier": {"bar": "missed, with an error in a change of substrate of 0.80 eV, against a bar of 0.40 and 1.71 for predicting no change", "least_change_taken_as_resolved": "0.8 eV"}}, "failed": {"a barrier's change between two metals on one substrate": "an error of 0.44 eV, against a bar of 0.40 and 0.38 for predicting no change", "work of separation": "an error in a change of 1.04 J/m², against a bar of 0.45 and 0.54 for predicting no change"}}, "known_limit": "Against measurements of liquid metals on crystals with a gap, this method's works of separation did worse than predicting no change. They are those of ideal, clean faces, and can be many times the measured ones, above all on diamond, SiC and nitrides.", "warnings": ["Nothing tests how far the two crystals would react in time, or whether this interface could be grown. Other faces, endings or oxygen contents can give very different values."], "caution": "Some of these results are doubtful; see the notes after them.", "substrate": {"formula": "LaGaO3", "space_group": "Pnma", "lattice_lengths_A": [5.491, 7.771, 5.51], "face": "(110)", "cells_in_the_ending": 1, "outer_planes_before_relaxing": "LaO₂, O at 0.4 Å, Ga₂ at 1.2 Å, LaO₃ at 2.2 Å (the cut goes through a plane of La₂O₅, and leaves it partly filled, with LaO₂)", "on_the_relaxed_bare_face": "each element's outermost atom lies at a depth of 0.0 Å for O, 0.3 Å for La and 1.5 Å for Ga", "hse06_gap_eV": 5.5, "r2scan_rvv10_gap_without_spin_orbit_coupling_eV": 4.46, "spin_orbit_coupling_included": true, "bare_ionisation_energy_eV": 6.97, "bare_electron_affinity_eV": 1.46}, "film": {"formula": "Pd3Sn", "space_group": "Pm-3m", "lattice_lengths_A": [3.993, 3.993, 3.993], "face": "(111)", "cells_in_the_ending": 1, "outer_planes_before_relaxing": "Pd₃Sn, Pd₃Sn at 2.3 Å", "on_the_relaxed_bare_face": "each element's outermost atom lies at a depth of 0.0 Å for Sn and 0.0 Å for Pd", "note": "The lattice lengths are the unstrained crystal's, and the bare levels the strained film's.", "bare_work_function_eV": 4.82}, "fit": "2 cells of Pd₃Sn(111) on 1 of LaGaO₃(110), with [10-1] along [001], in 52.4 Å² and 130 atoms; the film is strained by −2.4% and −2.7% in the plane and +2.3% along its normal", "values": {"electron_barrier_eV": 2.77, "hole_barrier_eV": 2.73, "work_of_separation_J_per_m2": 0.97, "shortest_distance_across_A": 2.08, "interface_dipole_eV": 0.59}, "standard_errors": {"work_of_separation_J_per_m2": 0.05, "electron_barrier_eV": 0.41, "hole_barrier_eV": 0.41, "interface_dipole_eV": 0.38, "shortest_distance_across_A": 0.05}, "definitions": {"electron_barrier_eV": "The substrate's conduction edge less the Fermi level.", "hole_barrier_eV": "The Fermi level less the substrate's valence edge.", "work_of_separation_J_per_m2": "The energy to part the interface into two relaxed slabs, with the film still strained.", "shortest_distance_across_A": "The shortest distance between an atom of the substrate and one of the film.", "interface_dipole_eV": "How far joining raises the film's levels against the substrate's, from where a common vacuum level puts them.", "standard_errors": "Rough allowances for tied endings, a field in a slab, charge in r²SCAN's bands or a semimetal's gap on the k-mesh. They aren't statistical, and leave out the method's own error."}, "search": ["the learned potential PET-MAD, with D3's dispersion, relaxed 48 placings of 3 pairs of endings, and has a work of separation of 0.96 J/m² for this one", "LaGaO₃ ends, before relaxing and in one cell of its face, in LaO₂, O at 0.4 Å, Ga₂ at 1.2 Å, LaO₃ at 2.2 Å (the cut goes through a plane of La₂O₅, and leaves it partly filled, with LaO₂)", "Pd₃Sn ends, before relaxing and in one cell of its face, in Pd₃Sn, Pd₃Sn at 2.3 Å"], "other_endings": ["in the same DFT with LaGaO₃ ending in LaO₂, O at 0.3 Å, Ga₂ at 1.2 Å, LaO₃ at 2.2 Å (the cut goes through a plane of La₂O₅, and leaves it partly filled, with LaO₂), which ranks 0.06 J/m² behind: electron barrier 1.95 eV, hole barrier 3.55 eV, dipole +1.34 eV and work of separation 0.88 J/m², with a bare ionisation energy of 7.04 eV for LaGaO₃ and Sn–O nearest across (its joined cell's furthest atom, of O, moved 0.41 Å)", "in the same DFT with LaGaO₃ ending in LaO, O₂ at 0.3 Å, Ga₂ at 1.4 Å, LaO₃ at 2.4 Å (the cut goes through a plane of LaO₃, and leaves it partly filled, with LaO), which ranks 0.06 J/m² behind: electron barrier 2.54 eV, hole barrier 2.96 eV, dipole +0.71 eV and work of separation 0.94 J/m², with a bare ionisation energy of 7.07 eV for LaGaO₃ and Sn–O nearest across (its joined cell's furthest atom, of O, moved 0.74 Å)", "another pair of endings ties with the first, in this ranking or in the potential's alone, so its values could have come first"], "bonding": "shortest distance across 2.08 Å (Sn–O, the film's atom first); contacts within 1.17 times their covalent radii and 0.7 Å of both atoms' shortest: Sn–O 3.8 per nm² at 2.08–2.13 Å, Pd–O 1.9 per nm² at 2.19 Å, Pd–Ga 1.9 per nm² at 2.54 Å, Pd–La 3.8 per nm² at 2.72–3.42 Å", "structure": {"cell_A": [[5.51, 0.0, 0.0], [0.0, 9.515, 0.0], [0.0, 0.0, 46.08]], "symbols": "La O O O Ga Ga O La O O O O La O Ga Ga O La O O O O La O Ga Ga O La O O O O La O Ga Ga O La O O O O La O Ga Ga O La O O O O La O Ga Ga O La O O O O La O Ga Ga O La O O O O La O Ga Ga O La O O O O La O Ga Ga O O O La Pd Pd Pd Sn Pd Pd Pd Sn Pd Pd Pd Sn Pd Pd Pd Sn Pd Pd Pd Sn Pd Pd Pd Sn Pd Pd Pd Sn Pd Pd Pd Sn Pd Pd Pd Sn Pd Pd Pd Sn", "substrate_atoms": 90, "positions_from_the_learned_potential_A": [[0.13, 6.47, 7.35], [2.51, 6.51, 7.55], [5.4, 8.69, 6.98], [0.97, 4.21, 7.69], [2.57, 4.84, 8.51], [0.01, 0.02, 8.52], [4.36, 5.68, 9.22], [2.81, 7.85, 9.52], [1.17, 1.11, 9.44], [3.15, 3.28, 9.5], [0.39, 7.91, 9.55], [4.01, 0.46, 9.54], [0.05, 3.34, 9.6], [1.58, 5.5, 10.0], [0.0, 6.35, 10.72], [2.76, 1.63, 10.48], [4.0, 7.28, 11.5], [5.51, 0.01, 11.71], [1.5, 2.66, 11.7], [5.15, 4.75, 11.78], [2.41, 0.04, 11.75], [4.24, 2.1, 11.81], [2.75, 4.77, 11.92], [1.21, 7.06, 12.09], [2.76, 7.94, 12.89], [0.0, 3.18, 12.89], [4.28, 8.88, 13.72], [2.78, 1.53, 13.91], [1.23, 4.29, 13.96], [3.14, 6.33, 13.97], [0.38, 1.63, 14.05], [3.99, 3.66, 14.05], [0.03, 6.42, 14.11], [1.52, 8.58, 14.29], [0.0, 0.01, 15.13], [2.76, 4.77, 15.13], [3.99, 0.95, 15.96], [5.48, 3.11, 16.15], [1.52, 5.88, 16.2], [5.13, 7.91, 16.21], [2.37, 3.21, 16.29], [4.28, 5.24, 16.3], [2.73, 8.01, 16.35], [1.23, 0.65, 16.53], [2.76, 1.59, 17.37], [0.0, 6.35, 17.37], [4.28, 2.54, 18.21], [2.78, 4.69, 18.39], [1.23, 7.46, 18.45], [3.14, 9.49, 18.45], [0.38, 4.79, 18.53], [3.99, 6.82, 18.54], [0.03, 0.08, 18.59], [1.52, 2.24, 18.78], [0.0, 3.18, 19.61], [2.76, 7.94, 19.61], [3.99, 4.12, 20.45], [5.48, 6.28, 20.63], [1.52, 9.05, 20.69], [5.13, 1.56, 20.69], [2.37, 6.38, 20.77], [4.28, 8.41, 20.78], [2.73, 1.66, 20.83], [1.23, 3.82, 21.02], [2.75, 4.76, 21.86], [0.01, 0.0, 21.84], [4.26, 5.67, 22.69], [2.77, 7.92, 22.86], [1.3, 1.06, 22.9], [3.12, 3.14, 22.99], [0.37, 7.94, 22.94], [4.06, 0.55, 23.09], [0.02, 3.18, 23.0], [1.48, 5.37, 23.27], [5.5, 6.36, 24.01], [2.76, 1.58, 24.22], [4.02, 7.29, 24.84], [5.5, 9.45, 25.07], [1.41, 2.65, 25.05], [5.06, 4.77, 25.26], [2.37, 9.46, 25.21], [4.27, 2.11, 25.44], [2.65, 4.81, 25.31], [1.22, 7.09, 25.42], [2.89, 7.95, 26.24], [0.04, 3.16, 26.22], [4.49, 8.68, 27.11], [1.13, 4.16, 27.32], [3.0, 6.33, 27.23], [5.42, 6.34, 27.27], [0.3, 3.35, 38.95], [4.43, 0.96, 38.95], [3.06, 3.35, 38.95], [1.68, 0.97, 39.1], [3.04, 1.75, 36.66], [4.43, 4.14, 36.66], [0.3, 1.75, 36.65], [1.67, 4.14, 36.68], [0.3, 0.17, 34.32], [1.67, 2.55, 34.32], [3.05, 0.17, 34.32], [4.43, 2.55, 34.32], [0.31, 3.35, 31.98], [4.44, 0.96, 31.99], [3.05, 3.32, 32.02], [1.69, 0.95, 31.95], [3.03, 1.76, 29.67], [4.41, 4.14, 29.7], [0.27, 1.75, 29.66], [1.65, 4.08, 29.46], [3.06, 8.1, 38.95], [1.68, 5.72, 38.95], [0.3, 8.11, 38.95], [4.43, 5.73, 39.1], [0.29, 6.51, 36.66], [1.67, 8.9, 36.66], [3.06, 6.51, 36.65], [4.43, 8.89, 36.68], [3.05, 4.93, 34.32], [4.43, 7.31, 34.32], [0.3, 4.93, 34.32], [1.67, 7.31, 34.32], [3.12, 8.09, 31.89], [1.7, 5.71, 32.01], [0.36, 8.15, 32.07], [4.38, 5.7, 32.03], [0.2, 6.59, 29.91], [1.62, 8.89, 29.61], [2.93, 6.49, 29.55], [4.36, 8.99, 29.27]], "relaxed_positions_A": [[0.13, 6.47, 7.35], [2.51, 6.51, 7.55], [5.4, 8.69, 6.98], [0.97, 4.21, 7.69], [2.57, 4.84, 8.51], [0.01, 0.02, 8.52], [4.36, 5.68, 9.22], [2.81, 7.85, 9.52], [1.17, 1.11, 9.44], [3.15, 3.28, 9.5], [0.39, 7.91, 9.55], [4.01, 0.46, 9.54], [0.05, 3.34, 9.6], [1.58, 5.5, 10.0], [0.0, 6.35, 10.72], [2.76, 1.63, 10.48], [4.0, 7.28, 11.5], [5.51, 0.01, 11.71], [1.5, 2.66, 11.7], [5.15, 4.75, 11.78], [2.41, 0.04, 11.75], [4.24, 2.1, 11.81], [2.75, 4.77, 11.92], [1.21, 7.06, 12.09], [2.76, 7.94, 12.89], [0.0, 3.18, 12.89], [4.28, 8.88, 13.72], [2.78, 1.53, 13.91], [1.23, 4.29, 13.96], [3.14, 6.33, 13.97], [0.38, 1.63, 14.05], [3.99, 3.66, 14.05], [0.03, 6.42, 14.11], [1.52, 8.58, 14.29], [0.0, 0.01, 15.13], [2.76, 4.77, 15.13], [3.99, 0.95, 15.96], [5.48, 3.11, 16.15], [1.52, 5.88, 16.2], [5.13, 7.91, 16.21], [2.37, 3.21, 16.29], [4.28, 5.24, 16.3], [2.73, 8.01, 16.35], [1.23, 0.65, 16.53], [2.76, 1.59, 17.37], [0.0, 6.35, 17.37], [4.28, 2.54, 18.21], [2.78, 4.69, 18.39], [1.23, 7.46, 18.45], [3.14, 9.49, 18.45], [0.38, 4.79, 18.53], [3.99, 6.82, 18.54], [0.03, 0.08, 18.59], [1.52, 2.24, 18.78], [0.0, 3.18, 19.61], [2.76, 7.94, 19.61], [3.99, 4.12, 20.45], [5.48, 6.28, 20.63], [1.52, 9.05, 20.69], [5.13, 1.56, 20.69], [2.37, 6.38, 20.77], [4.28, 8.41, 20.78], [2.73, 1.66, 20.83], [1.23, 3.82, 21.02], [2.75, 4.75, 21.85], [0.02, 0.02, 21.84], [4.28, 5.68, 22.63], [2.78, 7.89, 22.84], [1.3, 1.07, 22.91], [3.12, 3.15, 23.05], [0.39, 7.93, 22.92], [4.07, 0.53, 23.08], [0.03, 3.2, 23.16], [1.55, 5.38, 23.28], [5.51, 6.33, 23.97], [2.8, 1.55, 24.24], [4.08, 7.32, 24.81], [5.53, 9.45, 25.03], [1.45, 2.54, 25.19], [5.11, 4.83, 25.16], [2.4, 9.44, 25.17], [4.36, 2.17, 25.4], [2.71, 4.64, 25.29], [1.27, 7.13, 25.4], [2.89, 7.91, 26.16], [0.25, 2.65, 26.68], [4.41, 8.66, 27.08], [1.18, 4.21, 27.26], [3.05, 6.27, 27.18], [5.44, 6.27, 27.08], [0.27, 3.38, 38.77], [4.4, 1.0, 38.77], [3.02, 3.39, 38.77], [1.64, 1.01, 38.92], [3.01, 1.79, 36.48], [4.39, 4.18, 36.47], [0.26, 1.79, 36.47], [1.64, 4.18, 36.49], [0.26, 0.21, 34.14], [1.64, 2.59, 34.14], [3.01, 0.21, 34.14], [4.39, 2.59, 34.14], [0.32, 3.35, 31.75], [4.46, 0.98, 31.69], [3.05, 3.33, 31.85], [1.69, 0.98, 31.79], [2.89, 1.82, 29.44], [4.32, 4.2, 29.55], [0.14, 1.84, 29.08], [1.58, 4.16, 29.35], [3.02, 8.14, 38.77], [1.64, 5.76, 38.77], [0.27, 8.14, 38.77], [4.4, 5.77, 38.92], [0.25, 6.55, 36.48], [1.64, 8.94, 36.47], [3.02, 6.55, 36.47], [4.39, 8.93, 36.49], [3.01, 4.97, 34.14], [4.39, 7.35, 34.14], [0.26, 4.97, 34.14], [1.64, 7.35, 34.14], [3.13, 8.11, 31.63], [1.69, 5.73, 31.79], [0.36, 8.18, 31.91], [4.37, 5.72, 31.9], [0.12, 6.65, 29.77], [1.51, 8.99, 29.46], [2.85, 6.56, 29.34], [4.28, 9.04, 29.12]], "largest_force_eV_per_A": 0.055}, "notes_on_the_results": {"warnings": ["LaGaO₃'s bare levels, and so the dipole, are those of its partly filled plane, and may be far from a real surface's. So may the line-up, where the crystals hardly bond."]}, "run_times": ["structure search with the learned potential PET-MAD and D3 (130 atoms): 499 s on 16 vCPUs (AMD EPYC).", "r²SCAN+rVV10 potentials and edges of a bulk crystal in our DFT code (20 atoms): 6 s on 16 vCPUs (AMD EPYC).", "HSE06 band edges of a bulk crystal in our DFT code (20 atoms): 12 s on 60 vCPUs (AMD EPYC).", "r²SCAN+rVV10 relaxation of a slab in our DFT code, 7 runs (40 to 130 atoms): 50 to 1,916 s each on 16 vCPUs (AMD EPYC, Intel Xeon).", "r²SCAN+rVV10 single point of a slab in our DFT code, 7 runs (40 to 130 atoms): 94 to 646 s each on 16 vCPUs (AMD EPYC, Intel Xeon)."]}